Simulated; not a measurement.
{"material": "Imma Zn₂SnO₄(101) [spinel (111)] on P6₃/mmc K₃Bi(0001)", "family": "junctions of semiconductors and insulators", "design": {"substrate": "K3Bi", "film": "Zn2SnO4", "fit": 1}, "method": "One abrupt interface between two stoichiometric slabs in vacuum, at 0 K, with the film strained to the substrate. Indices are on the axes of each space group's standard setting. Each crystal was relaxed beforehand in r²SCAN+rVV10 in VASP. The learned potential PET-MAD ranked its faces and endings, and with D3 chose the arrangement, and but for magnetic metals and some other magnets set the film's thinning and inner displacements and each slab's far face, which DFT holds as they are. r²SCAN+rVV10 in our DFT code (PAW, 480 eV, dipole correction) relaxed up to 6 Å on each side of the interface, and the same atoms of each slab alone, for up to three pairs of endings. The values are those of the pair with the highest work of separation less the cost of its two cuts, which is the potential's less what the bare slabs gain in DFT. Band edges are those of the unstrained bulk crystals in HSE06, plus any spin–orbit shift, lined up by the atoms' potentials in each slab's middle, and followed to the interface along any field there. The spin–orbit shifts of K₃Bi are HSE06's own, on that build. They're how far the whole zone's edges move, against the mean potential, when the coupling is turned on. The spin–orbit shifts of Zn₂SnO₄ are from r²SCAN in VASP.", "check_against_measurements": {"summary": "The valence offsets were compared with published measurements on 103 pairs, whatever face was measured, and the conduction offsets on 40, many of them derived from measured gaps. They were 0.91 and 0.93 eV off (root mean square). Half of the valence offsets were within 0.38 eV, but 19 missed by over 1 eV, and the worst by 3.9 eV. Sorted afterwards, those with a face that is said to be made neutral by a partly filled plane, or with a warning of a field, did no better than predicting no change, and those with a gap of over 6 eV were about 1.2 eV off. The work and the dipole are unchecked. About a fifth of the library was added after this comparison: most of its magnets, ordered alloys and semimetals, every crystal of over 24 atoms, and those with Pr, Nd or a noble gas.", "properties": {"valence offset": {"bar": "missed, with a mean error in a change of 0.92 eV, against a bar of 0.35 and 1.76 for predicting no change", "least_change_taken_as_resolved": "0.95 eV"}, "conduction offset": {"bar": "missed, with a mean error in a change of 0.70 eV, against a bar of 0.35 and 1.42 for predicting no change", "least_change_taken_as_resolved": "0.95 eV"}}}, "known_limit": "Our DFT code often warns that a k-mesh, which is shifted off Γ, lacks the crystal's symmetry. For 107 bulk crystals with that warning, the HSE06 gaps were within 0.1 eV of VASP's. Its effect on the slabs is untested.", "warnings": ["Zn₂SnO₄ is a small ordered cell, which stands for a crystal whose mixed atoms are usually disordered. Its gap and band edges may differ from a random one's by a few tenths of an eV.", "Nothing tests how far the two crystals would react in time, or whether this interface could be grown. Other faces, endings or oxygen contents can give very different values."], "caution": "Some of these results are doubtful; see the notes after them.", "substrate": {"formula": "K3Bi", "space_group": "P6_3/mmc", "lattice_lengths_A": [6.129, 6.129, 10.856], "face": "(0001)", "cells_in_the_ending": 1, "outer_planes_before_relaxing": "K, KBi at 1.8 Å", "on_the_relaxed_bare_face": "each element's outermost atom lies at a depth of 0.0 Å for K and 1.8 Å for Bi", "hse06_gap_eV": 0.06, "r2scan_rvv10_gap_without_spin_orbit_coupling_eV": 0.44, "spin_orbit_coupling_included": true, "bare_ionisation_energy_eV": 2.26, "bare_electron_affinity_eV": 2.2}, "film": {"formula": "Zn2SnO4", "space_group": "Imma", "lattice_lengths_A": [5.984, 6.236, 8.66], "face": "(101)", "cells_in_the_ending": 2, "outer_planes_before_relaxing": "Zn, Zn₂ at 0.7 Å, O₈ at 1.3 Å, Zn₂Sn₄ at 2.5 Å", "on_the_relaxed_bare_face": "each element's outermost atom lies at a depth of 0.0 Å for Zn, 0.4 Å for O and 1.6 Å for Sn", "note": "The lattice lengths are the unstrained crystal's, and the bare levels the strained film's.", "hse06_gap_eV": 2.82, "r2scan_rvv10_gap_without_spin_orbit_coupling_eV": 1.53, "spin_orbit_coupling_included": true, "bare_ionisation_energy_eV": 7.21, "bare_electron_affinity_eV": 4.39}, "fit": "2 cells of Zn₂SnO₄(101) on 2 of K₃Bi(0001), with [1-1-1] along [11-20], in 65.1 Å² and 180 atoms; the film is strained by +0.8% and −1.7% in the plane and +0.5% along its normal", "values": {"valence_offset_eV": -2.77, "conduction_offset_eV": -0.01, "work_of_separation_J_per_m2": 1.39, "shortest_distance_across_A": 2.49, "interface_dipole_eV": 2.17, "alignment": "between types I and II, as the two conduction edges are nearly level"}, "standard_errors": {}, "definitions": {"valence_offset_eV": "The film's valence edge less the substrate's.", "conduction_offset_eV": "The film's conduction edge less the substrate's.", "work_of_separation_J_per_m2": "The energy to part the interface into two relaxed slabs, with the film still strained.", "shortest_distance_across_A": "The shortest distance between an atom of the substrate and one of the film.", "interface_dipole_eV": "How far joining raises the film's levels against the substrate's, from where a common vacuum level puts them."}, "search": ["the learned potential PET-MAD, with D3's dispersion, relaxed 32 placings, and has a work of separation of 1.44 J/m² for this one", "K₃Bi ends, before relaxing and in one cell of its face, in K, KBi at 1.8 Å", "Zn₂SnO₄(101) is made neutral by a partly filled outer plane, and ends, before relaxing and in 2 cells of its face, in Zn, Zn₂ at 0.7 Å, O₈ at 1.3 Å, Zn₂Sn₄ at 2.5 Å", "Zn₂SnO₄'s indices are on its ordered cell's axes, and its (101) is the (111) face of its parent spinel"], "other_endings": [], "bonding": "shortest distance across 2.49 Å (O–K, the film's atom first); contacts within 1.17 times their covalent radii and 0.7 Å of both atoms' shortest: O–K 16.9 per nm² at 2.49–3.00 Å, Zn–Bi 3.1 per nm² at 2.69–2.87 Å, Zn–K 6.1 per nm² at 3.04–3.30 Å, Sn–K 1.5 per nm² at 3.20 Å", "structure": {"cell_A": [[6.129, 0.0, 0.0], [0.0, 10.615, 0.0], [0.0, 0.0, 64.0]], "symbols": "K K Bi K K K Bi K K K Bi K K K Bi K K K Bi K K K Bi K K K Bi K K K Bi K K K Bi K K K Bi K Zn Zn Zn O O O O O O O O Zn Sn Sn Zn Sn Sn O O O O O O O O Zn Zn Zn Zn Zn Zn O O O O O O O O Zn Sn Sn Zn Sn Sn O O O O O O O O Zn Zn Zn Zn Zn Zn O O O O O O O O Zn Sn Sn Zn Sn Sn O O O O O O O O Zn Zn Zn Zn Zn Zn O O O O O O O O Zn Sn Sn Zn Sn Sn O O O O O O O O Zn Zn Zn Zn Zn Zn O O O O O O O O Zn Sn Sn Zn Sn Sn O O O O O O O O Zn Zn Zn", "substrate_atoms": 40, "positions_from_the_learned_potential_A": [[0.01, 3.54, 6.92], [0.01, 0.0, 8.76], [3.07, 1.77, 8.69], [6.12, 3.54, 10.57], [3.06, 1.77, 12.37], [0.0, 0.0, 14.19], [-0.0, 3.54, 14.19], [3.06, 1.77, 16.0], [-0.0, 3.54, 17.8], [0.0, 0.0, 19.62], [3.06, 1.77, 19.62], [-0.0, 3.54, 21.43], [3.06, 1.77, 23.23], [0.0, 0.0, 25.05], [-0.0, 3.54, 25.05], [3.06, 1.77, 26.86], [6.12, 3.65, 28.68], [5.62, 10.24, 31.78], [3.48, 1.88, 30.29], [0.61, 2.63, 31.87], [3.07, 8.85, 6.92], [3.07, 5.31, 8.76], [0.01, 7.08, 8.69], [3.06, 8.84, 10.57], [6.13, 7.08, 12.37], [3.06, 5.31, 14.19], [3.06, 8.85, 14.19], [6.13, 7.08, 16.0], [3.06, 8.85, 17.8], [3.06, 5.31, 19.62], [6.13, 7.08, 19.62], [3.06, 8.85, 21.43], [6.13, 7.08, 23.23], [3.06, 5.31, 25.05], [3.06, 8.85, 25.05], [6.13, 7.08, 26.86], [3.1, 8.83, 28.7], [2.61, 5.37, 31.41], [5.75, 6.85, 30.44], [2.56, 9.16, 32.01], [3.32, 2.91, 57.08], [0.38, 1.01, 56.21], [3.52, 6.42, 56.22], [0.4, 9.83, 55.99], [2.03, 1.97, 56.12], [3.55, 4.5, 56.14], [5.13, 7.26, 56.04], [4.86, 2.04, 56.16], [1.88, 7.28, 56.05], [3.41, 9.97, 55.96], [0.42, 4.57, 55.91], [1.91, 3.75, 54.76], [5.05, 3.74, 54.86], [3.46, 1.01, 54.84], [4.98, 8.99, 55.06], [1.92, 9.01, 54.95], [0.42, 6.38, 54.95], [3.51, 2.81, 53.8], [0.49, 8.08, 53.74], [2.01, 0.14, 53.69], [5.07, 5.43, 53.69], [0.37, 2.89, 53.7], [4.9, 0.17, 53.7], [3.45, 8.28, 53.74], [1.83, 5.46, 53.69], [0.37, 1.04, 53.06], [3.42, 6.45, 53.09], [0.45, 4.61, 52.41], [3.55, 9.83, 52.44], [3.66, 2.73, 51.72], [0.59, 8.04, 51.72], [3.62, 0.87, 51.1], [5.25, 3.7, 51.1], [0.55, 6.18, 51.1], [2.18, 9.0, 51.1], [1.98, 3.7, 51.11], [5.04, 9.0, 51.11], [0.47, 1.03, 51.1], [3.54, 6.34, 51.1], [5.13, 5.42, 49.94], [2.06, 5.42, 49.94], [0.53, 2.77, 49.94], [2.06, 0.11, 49.94], [5.13, 0.11, 49.94], [3.59, 8.07, 49.94], [0.59, 4.5, 48.78], [3.65, 9.81, 48.78], [5.2, 1.84, 48.77], [2.14, 7.14, 48.77], [3.57, 4.67, 48.78], [1.93, 1.84, 48.78], [0.5, 9.97, 48.78], [5.0, 7.15, 48.78], [3.53, 2.8, 48.16], [0.46, 8.11, 48.16], [3.64, 6.28, 47.47], [0.57, 0.97, 47.47], [0.69, 4.45, 46.77], [3.75, 9.75, 46.77], [0.64, 2.58, 46.15], [2.28, 5.41, 46.15], [3.71, 7.89, 46.15], [5.34, 0.1, 46.15], [5.14, 5.41, 46.17], [2.07, 0.1, 46.17], [3.63, 2.75, 46.15], [0.56, 8.05, 46.15], [2.15, 7.14, 44.99], [5.22, 7.14, 44.99], [3.69, 4.48, 44.99], [5.22, 1.83, 44.99], [2.15, 1.83, 44.99], [0.62, 9.79, 44.99], [3.74, 6.22, 43.84], [0.68, 0.91, 43.84], [2.23, 3.55, 43.82], [5.3, 8.86, 43.82], [0.6, 6.38, 43.83], [5.09, 3.55, 43.83], [3.66, 1.08, 43.83], [2.03, 8.86, 43.83], [0.56, 4.52, 43.21], [3.62, 9.83, 43.21], [0.66, 8.0, 42.52], [3.73, 2.69, 42.52], [3.84, 6.16, 41.83], [0.78, 0.85, 41.83], [3.8, 4.3, 41.2], [5.44, 7.13, 41.21], [0.74, 9.61, 41.2], [2.37, 1.82, 41.21], [2.17, 7.13, 41.22], [5.23, 1.82, 41.22], [0.66, 4.46, 41.2], [3.72, 9.77, 41.2], [5.31, 8.85, 40.05], [2.25, 8.85, 40.05], [0.71, 6.2, 40.05], [2.25, 3.54, 40.05], [5.31, 3.54, 40.05], [3.78, 0.89, 40.05], [0.77, 7.93, 38.89], [3.84, 2.63, 38.89], [5.39, 5.27, 38.88], [2.33, 10.58, 38.88], [3.75, 8.1, 38.89], [2.12, 5.27, 38.89], [0.69, 2.79, 38.89], [5.18, 10.58, 38.89], [3.72, 6.23, 38.33], [0.66, 0.92, 38.29], [3.82, 9.72, 37.58], [0.89, 4.35, 37.58], [0.89, 7.87, 36.96], [3.91, 2.54, 36.89], [0.96, 6.02, 36.25], [2.43, 8.84, 36.26], [3.89, 0.69, 36.28], [5.54, 3.51, 36.3], [5.35, 8.81, 36.28], [2.28, 3.54, 36.19], [3.76, 6.13, 36.27], [0.74, 0.88, 36.26], [2.35, 0.02, 35.05], [5.41, 10.58, 35.12], [3.84, 7.91, 35.15], [5.4, 5.29, 35.5], [2.4, 5.2, 34.95], [0.76, 2.6, 35.06], [3.98, 9.61, 34.01], [0.79, 4.39, 33.9], [2.44, 7.0, 33.9], [5.4, 1.67, 33.93], [0.8, 9.75, 33.97], [5.3, 6.87, 34.16], [3.86, 4.44, 33.69], [2.16, 1.71, 33.94], [0.74, 7.88, 34.11], [3.72, 2.48, 33.1], [5.36, 5.47, 32.76]], "relaxed_positions_A": [[0.01, 3.54, 6.92], [0.01, 0.0, 8.76], [3.07, 1.77, 8.69], [6.12, 3.54, 10.57], [3.06, 1.77, 12.37], [0.0, 0.0, 14.19], [0.0, 3.54, 14.19], [3.06, 1.77, 16.0], [0.0, 3.54, 17.8], [0.0, 0.0, 19.62], [3.06, 1.77, 19.62], [0.0, 3.54, 21.43], [3.06, 1.77, 23.23], [0.0, 0.0, 25.05], [0.0, 3.54, 25.05], [3.06, 1.77, 26.86], [6.08, 3.63, 28.64], [5.64, 10.26, 31.78], [3.45, 1.85, 30.31], [0.58, 2.65, 31.86], [3.07, 8.85, 6.92], [3.07, 5.31, 8.76], [0.01, 7.08, 8.69], [3.06, 8.84, 10.57], [6.13, 7.08, 12.37], [3.06, 5.31, 14.19], [3.06, 8.85, 14.19], [6.13, 7.08, 16.0], [3.06, 8.85, 17.8], [3.06, 5.31, 19.62], [6.13, 7.08, 19.62], [3.06, 8.85, 21.43], [6.13, 7.08, 23.23], [3.06, 5.31, 25.05], [3.06, 8.85, 25.05], [6.13, 7.08, 26.86], [3.1, 8.86, 28.65], [2.61, 5.34, 31.39], [5.77, 6.88, 30.44], [2.59, 9.16, 31.99], [3.32, 2.9, 57.08], [0.38, 1.01, 56.21], [3.51, 6.42, 56.22], [0.4, 9.82, 55.99], [2.03, 1.96, 56.12], [3.55, 4.49, 56.14], [5.13, 7.25, 56.04], [4.86, 2.03, 56.16], [1.88, 7.27, 56.05], [3.41, 9.96, 55.96], [0.42, 4.56, 55.91], [1.91, 3.75, 54.76], [5.05, 3.74, 54.86], [3.46, 1.0, 54.84], [4.98, 8.98, 55.06], [1.91, 9.0, 54.95], [0.42, 6.38, 54.95], [3.51, 2.81, 53.8], [0.48, 8.08, 53.73], [2.01, 0.14, 53.68], [5.07, 5.43, 53.69], [0.37, 2.88, 53.7], [4.89, 0.17, 53.7], [3.45, 8.27, 53.74], [1.83, 5.45, 53.69], [0.37, 1.03, 53.05], [3.42, 6.44, 53.09], [0.45, 4.61, 52.41], [3.55, 9.83, 52.44], [3.65, 2.72, 51.72], [0.59, 8.03, 51.72], [3.61, 0.86, 51.09], [5.25, 3.69, 51.1], [0.55, 6.17, 51.09], [2.18, 9.0, 51.1], [1.98, 3.69, 51.11], [5.04, 9.0, 51.11], [0.47, 1.02, 51.1], [3.53, 6.33, 51.1], [5.12, 5.41, 49.94], [2.06, 5.41, 49.94], [0.53, 2.76, 49.94], [2.06, 0.11, 49.94], [5.12, 0.11, 49.94], [3.59, 8.07, 49.94], [0.58, 4.5, 48.78], [3.65, 9.8, 48.78], [5.2, 1.83, 48.77], [2.14, 7.14, 48.77], [3.57, 4.66, 48.78], [1.93, 1.83, 48.78], [0.5, 9.97, 48.78], [5.0, 7.14, 48.78], [3.52, 2.8, 48.16], [0.46, 8.11, 48.16], [3.63, 6.27, 47.47], [0.57, 0.97, 47.47], [0.68, 4.44, 46.77], [3.75, 9.75, 46.77], [0.64, 2.58, 46.15], [2.28, 5.41, 46.15], [3.71, 7.89, 46.15], [5.34, 0.1, 46.15], [5.13, 5.41, 46.17], [2.07, 0.1, 46.17], [3.63, 2.74, 46.15], [0.56, 8.05, 46.15], [2.15, 7.13, 44.99], [5.22, 7.13, 44.99], [3.68, 4.48, 44.99], [5.22, 1.82, 44.99], [2.15, 1.82, 44.99], [0.62, 9.78, 44.99], [3.74, 6.21, 43.84], [0.68, 0.9, 43.84], [2.23, 3.55, 43.82], [5.29, 8.85, 43.82], [0.59, 6.38, 43.83], [5.09, 3.55, 43.83], [3.66, 1.07, 43.83], [2.02, 8.86, 43.83], [0.55, 4.51, 43.21], [3.62, 9.82, 43.21], [0.66, 7.99, 42.52], [3.73, 2.68, 42.52], [3.84, 6.15, 41.83], [0.78, 0.85, 41.83], [3.8, 4.29, 41.2], [5.43, 7.12, 41.2], [0.74, 9.6, 41.2], [2.37, 1.81, 41.2], [2.16, 7.12, 41.22], [5.23, 1.81, 41.22], [0.65, 4.46, 41.2], [3.72, 9.76, 41.2], [5.31, 8.85, 40.04], [2.24, 8.84, 40.05], [0.71, 6.19, 40.05], [2.24, 3.54, 40.04], [5.31, 3.54, 40.05], [3.78, 0.88, 40.05], [0.77, 7.93, 38.89], [3.83, 2.62, 38.89], [5.39, 5.26, 38.88], [2.32, 10.57, 38.88], [3.75, 8.09, 38.89], [2.12, 5.26, 38.89], [0.69, 2.78, 38.89], [5.18, 10.57, 38.89], [3.72, 6.22, 38.29], [0.65, 0.91, 38.26], [3.81, 9.71, 37.57], [0.88, 4.35, 37.57], [0.88, 7.86, 36.94], [3.9, 2.54, 36.87], [0.95, 6.01, 36.25], [2.44, 8.83, 36.26], [3.89, 0.68, 36.28], [5.54, 3.5, 36.31], [5.34, 8.81, 36.29], [2.28, 3.53, 36.2], [3.77, 6.13, 36.26], [0.75, 0.88, 36.26], [2.36, 0.02, 35.03], [5.42, 10.57, 35.11], [3.85, 7.9, 35.14], [5.41, 5.26, 35.44], [2.4, 5.2, 34.96], [0.76, 2.59, 35.06], [3.98, 9.61, 34.01], [0.79, 4.39, 33.91], [2.44, 6.98, 33.89], [5.4, 1.66, 33.94], [0.8, 9.74, 33.97], [5.31, 6.87, 34.16], [3.88, 4.45, 33.72], [2.16, 1.71, 33.94], [0.75, 7.87, 34.04], [3.72, 2.48, 33.09], [5.34, 5.52, 32.72]], "largest_force_eV_per_A": 0.022}, "notes_on_the_results": {"warnings": ["Spin–orbit coupling may close or invert K₃Bi's gap, so its edges may be out by a few tenths of an eV.", "The slab of Zn₂SnO₄ carries a field, by which its levels are put 0.23 eV lower at the interface than in its middle. The values are less sure for that.", "Zn₂SnO₄'s bare levels, and so the dipole, are those of its partly filled plane, and may be far from a real surface's. So may the line-up, where the crystals hardly bond.", "The joined cell has rearranged, moving an atom of K in K₃Bi by 1.4 Å and an atom of Zn in Zn₂SnO₄ by 1.6 Å, and another search could end elsewhere.", "Alone, the slab of Zn₂SnO₄ has rearranged, moving an atom of Zn by 1.9 Å. Its bare levels are that slab's, and the work is measured against it.", "The comparison with measurements had no search of the whole zone, and took every spin–orbit shift from r²SCAN, so it doesn't test how the edges of K₃Bi are found here."]}, "run_times": ["structure search with the learned potential PET-MAD and D3 (180 atoms): 481 s on 16 vCPUs (Intel Xeon).", "r²SCAN+rVV10 potentials and edges of a bulk crystal in our DFT code, 2 runs (8 to 14 atoms): 8 to 10 s each on 16 vCPUs (AMD EPYC).", "HSE06 band edges of a bulk crystal in our DFT code, 2 runs (8 to 14 atoms): 15 to 17 s each on 16 vCPUs (AMD EPYC).", "r²SCAN+rVV10 relaxation of a slab in our DFT code, 3 runs (40 to 180 atoms): 23 to 774 s each on 16 vCPUs (AMD EPYC, Intel Xeon).", "r²SCAN+rVV10 single point of a slab in our DFT code, 3 runs (40 to 180 atoms): 16 to 318 s each on 16 vCPUs (AMD EPYC, Intel Xeon).", "HSE06 band edges of K₃Bi, at listed points and over the zone, in our DFT code (8 atoms): 13 s on 16 vCPUs (Intel Xeon).", "HSE06 band edges of K₃Bi over the zone, without and with spin–orbit coupling, each started from r²SCAN, in our DFT code (8 atoms): 55 s on 16 vCPUs (Intel Xeon).", "HSE06 band edges of Zn₂SnO₄, at listed points and over the zone, in our DFT code (14 atoms): 13 s on 16 vCPUs (Intel Xeon)."]}